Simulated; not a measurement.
{"series": "Pairs of Na on a site of Zn with a defect on a site of Zn in wurtzite ZnO, at the charge 0", "what_changes": "the partner", "about": "These values are gathered from the members' own records, and the series may have further members that aren't given here. A pair of members is compared in the methods that have both. The methods disagree on it if two put it in opposite orders, each by more than any stated margin, and it's otherwise too close to tell if one is within that margin. Signs are counted likewise. A percentage is null where the mean size is within the margin. Agreement between methods doesn't show that they're right.", "quantities": [{"quantity": "the relaxation volume, in Å³", "methods_and_checks": ["Plane-wave PAW DFT, from supercells' stresses, with each method on its own lattice. Against measurements, and as a share of their mean size, HSE06 missed the volumes of 12 dopants in Si, Ge, GaAs and diamond by 20% on average, the pressure shifts of 16 levels in Si, Ge, GaAs and InP by 19%, and the traceless dipoles of 6 defects in Si and diamond by 26%, with every clear sign right. Most of those levels' shifts are largely the band's own. No other host was checked, and so no oxide or nitride."], "members": [{"member": "Ag on a site of Zn", "HSE06": 12.2, "DD-r²SCAN": 11.7, "r²SCAN": 10.1}, {"member": "Al on a site of Zn", "HSE06": 1.2, "DD-r²SCAN": 1.1, "r²SCAN": 1.2}, {"member": "Cu on a site of Zn", "HSE06": 4.5, "DD-r²SCAN": 4.1, "r²SCAN": 3.6}, {"member": "Ga on a site of Zn", "HSE06": 4.4, "DD-r²SCAN": 4.1, "r²SCAN": 4.4}, {"member": "In on a site of Zn", "HSE06": 11.8, "DD-r²SCAN": 11.2, "r²SCAN": 11.6}], "agreement": {"margin": 0.7, "all methods": {"on_each_member's_sign": {"agree": 5, "disagree": 0}, "on_each_pair's_order": {"agree": 8, "disagree": 0, "too_close_to_tell": 2}}, "DD-r²SCAN against HSE06": {"on_each_member's_sign": {"agree": 5, "disagree": 0}, "on_each_pair's_order": {"agree": 8, "disagree": 0, "too_close_to_tell": 2}, "mean_difference": -0.38, "mean_absolute_difference_as_percent_of_the_mean_size": 5.6, "mean_absolute_difference_in_changes_between_members_as_percent_of_their_mean_size": 4.1}, "r²SCAN against HSE06": {"on_each_member's_sign": {"agree": 5, "disagree": 0}, "on_each_pair's_order": {"agree": 8, "disagree": 0, "too_close_to_tell": 2}, "mean_difference": -0.64, "mean_absolute_difference_as_percent_of_the_mean_size": 9.4, "mean_absolute_difference_in_changes_between_members_as_percent_of_their_mean_size": 17.3}}}]}